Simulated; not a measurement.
{"property": "cleavage with guests", "host": "TiN", "host_structure": "rock-salt", "plane": "(1 0 0)", "guest": "H between sites", "coverage": "2.79 per nm², which is 1 in 4 of the plane's own cells", "series": ["The cleavage of rock-salt TiN on (1 0 0), with guests between sites, 1 in 4 cells", "The cleavage of rock-salt TiN on (1 0 0), with H between sites"], "definition": "The guests lie in an ordered sheet at the cut. The work of separation is the energy to part the crystal at a cut, per unit area, and so is the sum of the two new faces' energies. The rigid one moves the two sides apart with no atom relaxed, and the traction is its slope with the opening. The relaxed work's change for each guest is the guest's energy on the new face less that in the crystal, which is the segregation energy in Rice and Wang's theory of embrittlement. A negative one weakens the crystal. The number of guests is fixed, as in a fast fracture, and every cell is neutral. The relaxed work takes them from their lowest form in the crystal to their lowest on a face, and the rigid one parts the crystal as it has relaxed around them. The rigid values are those of one cut. The cut one layer further along, or one that leaves the guests on the other half, can be weaker. Other defects of the same atoms in the crystal, such as a guest on a host atom's site, with that atom pushed out, weren't searched, and may be lower. The z axis is the plane's normal, so a slab's upper face is (1 0 0).", "method": "r²SCAN in VASP 6.6.1 (a patched build), on 48 sites that are 12.7 Å thick, in a cell of 5.98 × 5.98 Å, with about 12.5 Å of vacuum once they're apart. The learned potential PET-MAD ranked the plane's cuts, of which r²SCAN's lowest was taken, and searched the clean faces for a reconstruction in this cell. It then relaxed the guest from a grid over the faces and from just under them, and from the crystal's empty spheres near the cut, in 133 relaxations. r²SCAN relaxed the lowest forms, and every value and structure here is DFT's. In the crystal the plane's lattice and the cell's lean were held, and its height relaxed on the coarser mesh, so the traction at no opening isn't quite zero. The guest was given no moment of its own in its relaxations. In the guest's relaxations, the host's own atoms were given moments only on a face whose clean form has some. Proposed forms in which a layer peels off were left out, since in a metastable crystal they begin another phase. So were clean faces on which the search's heat or hard shakes had put an atom on another element's site, or sunk one metal below another, which takes diffusion. The slab's middle, with 16 of its atoms, was held as in the crystal. The rest was relaxed on 16 k-points, and the energy is on 49 k-points, with Methfessel–Paxton smearing of 0.2 eV and, where its faces differ, a dipole correction. A relaxation had that only if the slab has a gap and its two vacuum levels differ by over 1 eV. The closed cell has the same points in the plane, and its cut was opened by lengthening its third vector, with fewer points along that as it opens, which can move the curve's tail by up to 3% of the work. All values are from plane waves to 600 eV and the PAW datasets Ti_sv_GW, N_GW_new and H_GW. Stresses were corrected for the basis's Pulay stress. Moments, parallel on each face, were tried on any d elements among the atoms that lose bonds, and then also on any C or N that loses about three or more. A magnetic state is given if it's over 4 meV lower, so where moments are just setting in, a traction can be too high by a few per cent of the peak. PBEsol, RPBE and r²SCAN+rVV10 repeated the key energies, and the traction at r²SCAN's peak, as single points on its structures, strained to their own lattices, but for r²SCAN+rVV10, which is on r²SCAN's. The other functionals had the starting moments of r²SCAN's magnetic states, and tried no others. Bader's charges are from critic2. Neighbours are listed out to 2.58 Å, or to 1.22 times the nearest one's distance if that is more, and gaps are those on the k-mesh. There is no spin–orbit coupling, zero-point motion or temperature.", "known_errors": "Values of this sort haven't been checked against measurements. In a few tests, a finer k-mesh, a thicker slab or single points in a second code, our DFT code, moved a guest's change in the relaxed work by about 0.01 eV, or under 1% of its cell's work. A harder search of 9 random cases moved none by over 0.01 eV. Those forms are included, but a face, or a guest on a site, may have a lower one too. The changes in the rigid work and the traction depend far more on the guest's form, and on how it lies to the cut: with N in AlN, two equally low forms give the first as 0.0 and −1.0 eV. ", "change_in_the_relaxed_work_eV_per_guest": {"r2SCAN": -2.23, "PBEsol": -1.84, "RPBE": -2.02, "r2SCAN+rVV10": -2.22}, "agreement_on_that_change": "The methods agree on the sign. They span 0.39 eV, or 19% of their mean size.", "change_in_the_relaxed_work_percent": {"r2SCAN": -33.7, "PBEsol": -28.0, "RPBE": -43.3, "r2SCAN+rVV10": -27.8}, "change_in_the_rigid_work_eV_per_guest": {"r2SCAN": -1.01, "PBEsol": -0.85, "RPBE": -0.92, "r2SCAN+rVV10": -1.0}, "change_in_the_peak_traction_percent": {"r2SCAN": -14.2, "PBEsol": -12.3, "RPBE": -15.0, "r2SCAN+rVV10": -13.5}, "agreement_on_the_traction's_change": "The methods agree on the sign. They span 2.7 percentage points, or 20% of their mean size.", "relaxed_work_of_separation_J_per_m2": {"with_guests": {"r2SCAN": 1.96, "PBEsol": 2.14, "RPBE": 1.158, "r2SCAN+rVV10": 2.58}, "clean": {"r2SCAN": 2.96, "PBEsol": 2.98, "RPBE": 2.04, "r2SCAN+rVV10": 3.58}}, "peak_traction_GPa": {"with_guests": {"r2SCAN": 27.5, "PBEsol": 29.4, "RPBE": 22.9, "r2SCAN+rVV10": 29.4}, "clean": {"r2SCAN": 32.0, "PBEsol": 33.5, "RPBE": 26.9, "r2SCAN+rVV10": 34.0}}, "cut": {"bonds_broken_in_the_cell": "8 Ti–N of 2.12 Å", "outermost_atoms": "4 Ti + 4 N on both faces", "gap_between_its_atomic_planes_ang": 2.12}, "perfect_crystal_r2SCAN": {"space_group": "Fm-3m (225)", "conventional_cell_to_which_the_indices_refer": {"a_ang": 4.231}, "atoms": [{"element": "Ti", "neighbours_ang": "6 N at 2.116", "bader_charge_e": 1.83}, {"element": "N", "neighbours_ang": "6 Ti at 2.116", "bader_charge_e": -1.83}]}, "guest_in_the_crystal_r2SCAN": {"distance_from_the_cut's_middle_ang": 0.0, "neighbours_ang": "4 Ti at 1.796, 4 N at 1.951", "bader_charge_e": -0.37, "expansion_along_the_normal_on_the_coarser_mesh_ang": 0.07, "that_on_the_finer_mesh_estimated_from_its_remaining_stress_ang": 0.03, "starts_on_the_coarser_mesh": [{"start": "one of the search's", "ended": "as the one given"}, {"start": "a shake of the best", "energy_eV": 0.0}], "structure": {"cell_ang": [[5.984, 0.0, 0.0], [0.0, 5.984, 0.0], [0.0, 0.0, 12.765]], "atoms_ang": ["Ti 2.961 2.998 1.031", "N -1.496 1.508 1.049", "Ti 4.488 4.484 3.190", "N 0.000 2.998 3.179", "Ti 5.984 5.990 5.314", "N 1.496 4.493 5.315", "Ti 7.480 7.488 7.428", "N 2.993 5.990 7.438", "Ti 8.976 8.982 9.548", "N 4.488 7.477 9.552", "Ti 10.472 10.470 11.675", "N 5.898 8.982 11.615", "Ti 2.984 5.990 1.073", "N -1.496 4.487 1.049", "Ti 4.488 7.495 3.190", "N -0.009 5.990 3.197", "Ti 5.986 8.982 5.320", "N 1.496 7.487 5.315", "Ti 7.480 10.476 7.428", "N 2.991 8.982 7.434", "Ti 8.967 11.974 9.558", "N 4.488 10.487 9.552", "Ti 10.472 13.478 11.675", "N 5.990 11.974 11.700", "Ti 6.015 2.998 1.031", "N 1.496 1.416 1.133", "Ti 7.480 4.494 3.201", "N 2.992 2.998 3.179", "Ti 8.976 5.990 5.314", "N 4.488 4.494 5.311", "Ti 10.472 7.486 7.434", "N 5.983 5.990 7.438", "Ti 11.968 8.982 9.548", "N 7.480 7.486 9.569", "Ti 13.464 10.447 11.718", "N 9.062 8.982 11.615", "Ti 5.992 5.990 1.073", "N 1.496 4.580 1.133", "Ti 7.480 7.486 3.201", "N 3.001 5.990 3.197", "Ti 8.974 8.982 5.320", "N 4.488 7.485 5.311", "Ti 10.472 10.478 7.434", "N 5.985 8.982 7.434", "Ti 11.978 11.974 9.558", "N 7.480 10.478 9.569", "Ti 13.464 13.501 11.718", "N 8.970 11.974 11.700", "H 1.496 2.998 12.757"]}}, "guest_on_a_face_r2SCAN": {"face": "upper", "height_over_the_host's_outermost_atom_ang": 1.75, "neighbours_ang": "1 Ti at 1.747", "bader_charge_e": -0.5, "work_function_eV": {"upper_face": 4.43, "lower_face": 2.75}, "starts_on_the_coarser_mesh": [{"start": "one of the search's", "ended": "as the one given"}, {"start": "one of the search's", "energy_eV": 0.51, "face": "upper", "height_over_the_host's_outermost_atom_ang": 1.03, "neighbours_ang": "1 N at 1.029"}, {"start": "a shake of the best", "energy_eV": 0.0}], "structure": {"cell_ang": [[5.984, 0.0, 0.0], [0.0, 5.984, 0.0], [0.0, 0.0, 23.1]], "atoms_ang": ["Ti 2.993 2.992 6.374", "N -1.495 1.496 6.205", "Ti 4.489 4.488 8.388", "N 0.001 2.992 8.357", "Ti 5.985 5.984 10.481", "N 1.497 4.488 10.481", "Ti 7.481 7.480 12.597", "N 2.993 5.984 12.597", "Ti 8.945 8.944 14.696", "N 4.489 7.480 14.727", "Ti 10.473 10.472 16.687", "N 5.974 8.987 16.839", "Ti 2.993 5.984 6.374", "N -1.495 4.488 6.212", "Ti 4.489 7.480 8.381", "N 0.001 5.984 8.357", "Ti 5.985 8.976 10.481", "N 1.497 7.480 10.481", "Ti 7.481 10.472 12.597", "N 2.993 8.976 12.597", "Ti 8.945 12.000 14.696", "N 4.489 10.472 14.729", "Ti 10.473 13.464 16.714", "N 5.974 11.957 16.839", "Ti 5.985 2.992 6.374", "N 1.497 1.496 6.212", "Ti 7.481 4.488 8.381", "N 2.993 2.992 8.357", "Ti 8.977 5.984 10.481", "N 4.489 4.488 10.481", "Ti 10.473 7.480 12.597", "N 5.985 5.984 12.597", "Ti 12.001 8.944 14.696", "N 7.481 7.480 14.721", "Ti 13.465 10.472 16.714", "N 8.988 8.987 16.839", "Ti 5.985 5.984 6.374", "N 1.497 4.488 6.205", "Ti 7.481 7.480 8.389", "N 2.993 5.984 8.357", "Ti 8.977 8.976 10.481", "N 4.489 7.480 10.481", "Ti 10.473 10.472 12.597", "N 5.985 8.976 12.597", "Ti 12.001 12.000 14.696", "N 7.481 10.472 14.727", "Ti 13.465 13.464 16.942", "N 8.988 11.957 16.839", "H 1.497 1.496 18.689"]}}, "clean_slab_r2SCAN": {"work_function_eV": 2.76, "largest_move_from_the_crystal's_sites_ang": 0.13}, "rigid_opening_with_guests_r2SCAN": {"columns": ["opening_ang", "energy_J_per_m2", "traction_GPa"], "rows": ["0 | 0.0 | 0.92", "0.25 | 0.425 | 25.9", "0.36 | 0.724 | 27.5", "0.45 | 0.971 | 26.8", "0.65 | 1.469 | 22.2", "0.9 | 1.942 | 15.5", "1.4 | 2.488 | 7.16", "2.2 | 2.859 | 2.82", "apart | 3.191 | –"]}, "rigid_opening_clean_r2SCAN": {"columns": ["opening_ang", "energy_J_per_m2", "traction_GPa"], "rows": ["0 | 0.0 | -0.44", "0.25 | 0.461 | 29.4", "0.38 | 0.867 | 32.0", "0.45 | 1.091 | 31.7", "0.65 | 1.693 | 27.5", "0.9 | 2.293 | 19.7", "1.4 | 2.967 | 8.1", "2.2 | 3.341 | 2.48", "apart | 3.642 | –"]}, "run_times": ["r²SCAN relaxation of the crystal, in VASP (2 atoms): 165 s on 16 vCPUs (AMD EPYC).", "a search of cuts and their faces on the learned potential PET-MAD (12 atoms): 107 s on 16 vCPUs (AMD EPYC).", "r²SCAN relaxation of a slab, in VASP (12 atoms): 545 s on 16 vCPUs (AMD EPYC).", "r²SCAN trial of moments, in VASP (12 atoms): 229 s on 16 vCPUs (AMD EPYC).", "r²SCAN relaxation of a slab, from a shake, in VASP (12 atoms): 554 s on 16 vCPUs (AMD EPYC).", "a search of faces in a wider cell on the learned potential PET-MAD (48 atoms): 321 s on 16 vCPUs (Intel Xeon).", "r²SCAN relaxation of a slab, in VASP, 3 runs (48 to 49 atoms): 872 to 2,524 s each on 32 vCPUs (AMD EPYC, Intel Xeon).", "r²SCAN trial of moments, in VASP (48 atoms): 2,913 s on 32 vCPUs (Intel Xeon).", "r²SCAN relaxation of a slab, from a shake, in VASP, 2 runs (48 to 49 atoms): 3,413 to 5,704 s each on 32 vCPUs (AMD EPYC).", "a search of a guest's sites on the learned potential PET-MAD (48 atoms): 97 s on 16 vCPUs (AMD EPYC).", "r²SCAN single point of the closed cell, in VASP, 3 runs (48 to 49 atoms): 550 to 1,340 s each on 32 vCPUs (AMD EPYC, Intel Xeon).", "r²SCAN single point of a slab, in VASP, 4 runs (48 to 49 atoms): 1,246 to 8,798 s each on 32 vCPUs (AMD EPYC, Intel Xeon).", "r²SCAN single point of a partly opened cut, in VASP, 14 runs (48 to 49 atoms): 1,001 to 2,083 s each on 32 vCPUs (AMD EPYC, Intel Xeon).", "PBEsol relaxation of the crystal, in VASP (2 atoms): 27 s on 16 vCPUs (AMD EPYC).", "PBEsol single point of the closed cell, in VASP, 2 runs (48 to 49 atoms): 452 to 704 s each on 32 vCPUs (AMD EPYC, Intel Xeon).", "PBEsol single point of a slab, in VASP, 4 runs (48 to 49 atoms): 696 to 2,126 s each on 32 vCPUs (AMD EPYC, Intel Xeon).", "PBEsol single point of a partly opened cut, in VASP, 2 runs (48 to 49 atoms): 617 to 886 s each on 32 vCPUs (Intel Xeon).", "RPBE relaxation of the crystal, in VASP (2 atoms): 20 s on 16 vCPUs (AMD EPYC).", "RPBE single point of the closed cell, in VASP, 2 runs (48 to 49 atoms): 833 to 893 s each on 32 vCPUs (AMD EPYC).", "RPBE single point of a slab, in VASP, 4 runs (48 to 49 atoms): 942 to 2,122 s each on 32 vCPUs (AMD EPYC).", "RPBE single point of a partly opened cut, in VASP, 2 runs (48 to 49 atoms): 990 to 1,609 s each on 32 vCPUs (AMD EPYC).", "r²SCAN+rVV10 single point of the closed cell, in VASP, 2 runs (48 to 49 atoms): 923 to 990 s each on 32 vCPUs (AMD EPYC).", "r²SCAN+rVV10 single point of a slab, in VASP, 4 runs (48 to 49 atoms): 1,050 to 3,888 s each on 32 vCPUs (AMD EPYC).", "r²SCAN+rVV10 single point of a partly opened cut, in VASP, 2 runs (48 to 49 atoms): 1,867 to 1,980 s each on 32 vCPUs (AMD EPYC).", "a search of a guest's sites under the faces on the learned potential PET-MAD (48 atoms): 41 s on 16 vCPUs (Intel Xeon).", "a search of a guest's sites in the crystal on the learned potential PET-MAD (48 atoms): 81 s on 16 vCPUs (Intel Xeon).", "r²SCAN relaxation of the crystal with its guest, in VASP (49 atoms): 1,291 s on 32 vCPUs (Intel Xeon).", "r²SCAN relaxation of the crystal with its guest, from a shake, in VASP (49 atoms): 4,926 s on 32 vCPUs (AMD EPYC)."]}